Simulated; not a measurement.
{"capacitor": "A film of polar (Pca2₁) Hf₀.₅Zr₀.₅O₂ (001), 8 cation planes thick, at the polar bulk's lattice, between Ir(110) electrodes, polarised upwards, with one O vacancy in the outermost layer at the top face", "model": "It's a periodic stack at 0 K, which starts as one domain with abrupt, coherent interfaces, though the search may move their outermost anions. One slab of the electrode joins the film's top to the next image's bottom, which shorts the capacitor. The cell's area is 79.2 Å², each plane has 6 of the film's cations, and the electrodes are strained onto it. The alloy is one ordered arrangement, with the same composition in every layer, so its gap can differ from a random alloy's. Unless a change is named, the film starts stoichiometric, with each face ending in half of a plane of O, one for each outermost cation. Polarisation is counted from the cubic fluorite's, with every O kept between its two planes of cations.", "method": "Plane-wave PAW DFT in VASP 6.6.1 at 520 eV, with 2 irreducible k-points, Gaussian smearing of 0.15 eV and no spin. For each face the learned potential PET-MAD proposed structures, from a basin-hopping search of the registry and the outermost atoms' places, at one orientation of the electrode. Where it found several low ones, they were ranked by three DFT steps each, in a film of 6 cation planes whose middle was held as in the bulk. The whole stack's atoms and its third cell vector were then relaxed in r²SCAN+rVV10, with PET-MAD proposing the steps. Every other method is a single point on that structure. In that relaxed stack PET-MAD tried 18 anions to take. After three DFT steps its best starts had 0.01 eV, 0.00 eV, 1.37 eV (from the unrelaxed site), 0.00 eV, 0.01 eV and 0.15 eV (from the unrelaxed site) over the one that was relaxed in r²SCAN+rVV10, as a neutral cell. The defect repeats every 79 Å² (1.3×10¹⁴ cm⁻²), with its nearest image 5.2 Å away. A defect can trade electrons with the electrodes, and a charged one is then a sheet of charge, which can cost more than a dilute one would. The O goes to O₂ at 0 K, with no zero-point energy or correction of the molecule's binding. Where atoms took each other's sites, the defect is given where it ended. The emptied site is carried with the cation planes beside it. The bands' shifts are those of the electrostatic potential at the cations. A barrier is the distance from the Fermi level to the film's band edge, extrapolated to its outermost cations along the straight line of the electrostatic potential at its middle's atoms, whose slope is the field. In a polar (001) fluorite that line is fitted with a tail from each face, which falls to 31% a plane, so its field is the one that the middle would have without the faces' distortions. r²SCAN+rVV10's edges are those of a crystal that repeats the film's middle, on a Γ-centred mesh and without spin–orbit coupling. A layer's offset is null where it lacks a fifth or more of the bulk's anions. The outermost layer has the O on both sides of the outermost cations.", "known_errors": "These energies have no measured values to be checked against. Faces of nearly the same energy can have very different barriers, and the search can miss a lower one. Between HfO₂, Hf₀.₅Zr₀.₅O₂ and ZrO₂ on one electrode, beyond the usual shift between those films, 30% of the barriers differed by over 0.25 eV (14% of their mean), and the worst by 2.5 eV, which can reverse the change on switching. So such a difference may come from the face that was found, and not from the film or electrode.", "numerical_checks": "The relaxation took 5 DFT points, and left a largest force of 0.027 eV/Å. A single point with spin ended with no moment over 0.05 µB.", "doubts": ["Some of these results are doubtful; see the notes after them."], "the_film's_bulk": {"lattice": "stress-free", "atoms_in_its_cell": 12, "that_cell's_r²SCAN+rVV10_edges_A": [5.245, 5.035, 5.057], "angles_deg": [90.0, 90.0, 90.0], "gaps_eV": {"r²SCAN+rVV10": 4.59, "PBEsol": 4.03, "LDA": 3.97, "RPBE": 4.14, "TASK": 5.33, "HSE06": 5.75}, "the_polar_phase's_r²SCAN+rVV10_polarisation_across_the_film_uC_per_cm2": 54.7, "its_PBEsol_optical_permittivity": 5.22}, "the_electrodes": {"crystal": "fcc Ir", "face": "Ir(110)", "r²SCAN+rVV10_bulk_a_b_c_A": [3.847, 3.847, 3.847], "principal_strains_to_fit_the_film_percent": [-1.8, -3.6], "atomic_planes": 7, "atoms_in_its_first_plane": {"Ir": 8}}, "energy_to_make_it_eV": {"r²SCAN+rVV10": 3.74, "PBEsol": 3.44, "LDA": 3.86, "RPBE": 2.91, "the_methods_agree_in_sign": "yes", "PBEsol_on_a_finer_k-mesh": 3.43}, "without_the_defect": {"outcome": "It stays polar, with 106% of the bulk's polarisation across its middle.", "r²SCAN+rVV10_barriers_at_the_bottom_and_top_eV": {"for_electrons": [2.17, 2.53], "for_holes": [2.43, 2.07]}, "r²SCAN+rVV10_upward_field_MV_per_cm": 2.0}, "r²SCAN+rVV10_surroundings": {"the_emptied_site": {"height_above_the_bottom_cation_plane_A": 18.01, "its_nearest_atoms_before_A": "Hf 2.00; Zr 2.04; Ir 2.15; O 2.70; O 2.79; O 2.85; O 2.87; O 2.89", "and_after_A": "Hf 1.80; O 1.97; Zr 2.07; Ir 2.31; O 2.53; Ir 2.82; O 2.83; O 2.90"}, "electrons_that_the_electrode's_own_atoms_gain_at_the_bottom_and_top_by_Bader": [0.0, 0.91], "cation_planes_from_the_bottom": {"height_A": [0.0, 2.51, 5.04, 7.57, 10.09, 12.61, 15.11, 17.54], "cations'_offset_above_their_layer's_anions_A": [null, 0.3, 0.31, 0.31, 0.31, 0.32, 0.32, null], "that_offset_in_the_bulk_A": [0.29, 0.29, 0.29, 0.29, 0.29, 0.29, 0.29, 0.29], "states_at_the_Fermi_level_per_eV_and_cation": [0.05, 0.0041, 0.00022, 1.6e-05, 3.9e-05, 0.00048, 0.0058, 0.11], "cations'_mean_Bader_charge_e": [2.6, 2.67, 2.67, 2.67, 2.67, 2.67, 2.66, 2.41], "that_offset_without_the_defect_A": [null, 0.3, 0.31, 0.31, 0.31, 0.32, 0.33, null], "the_defect's_shift_of_the_bands_against_the_Fermi_level_eV": [-0.01, -0.01, -0.02, -0.04, -0.05, -0.06, -0.09, -0.01]}}, "r²SCAN+rVV10_structure": {"formula": "O95Hf24Zr24Ir56", "cell_A": [[5.245, 0.0, 0.0], [0.005, 15.105, 0.0], [0.674, 0.432, 30.954]], "only_these_atoms_are_printed": "those within 4.5 Å of the defect", "the_emptied_site_x_y_z_A": [4.53, 0.88, 18.01], "atoms_x_y_z_A": "Hf 5.06 14.97 15.05; Zr 2.47 2.72 15.13; O 0.83 1.61 15.49; O 3.74 1.16 16.23; O 3.95 13.72 16.41; O 1.27 14.26 16.43; O 3.91 3.71 16.45; O 1.22 3.98 16.55; Hf 5.21 2.37 17.25; Hf 0.19 12.72 17.53; Zr 2.77 14.95 17.72; O 1.71 1.58 17.94; Ir 4.36 2.35 19.79; Ir 4.36 13.82 19.80; Ir 1.75 2.40 19.81; Ir 1.71 13.78 19.86; Ir 0.43 0.50 21.18; Ir 3.05 0.52 21.23"}, "notes_on_the_results": {"doubts": ["Atoms of the film over 6 Å from the defect moved by up to 0.3 Å, so the energy includes a change in the film itself.", "At one face or both, the electrode's atoms moved by a median of up to 0.5 Å against the film, so the energy includes its sliding or rearranging."]}, "run_times": ["r²SCAN+rVV10 relaxation of the film's bulk crystal in VASP (12 atoms): 974 s on 32 vCPUs (AMD EPYC).", "r²SCAN+rVV10, PBEsol, LDA, RPBE, TASK band edges of the film's bulk crystal in VASP (12 atoms): 110 s on 32 vCPUs (AMD EPYC).", "HSE06 band edges of the film's bulk crystal in VASP (12 atoms): 2,856 s on 32 vCPUs (AMD EPYC).", "r²SCAN+rVV10 Berry phases and PBEsol optical permittivity of the film's bulk crystal in VASP (12 atoms): 1,084 s on 32 vCPUs (AMD EPYC).", "r²SCAN+rVV10 relaxation of an electrode's bulk crystal in VASP (4 atoms): 359 s on 16 vCPUs (AMD EPYC).", "r²SCAN+rVV10 relaxation and single points of a molecule in VASP (2 atoms): 313 s on 16 vCPUs (AMD EPYC).", "search for an interface's structure with the learned potential PET-MAD, 2 runs (128 atoms): 910 to 1,161 s each on 32 vCPUs (AMD EPYC).", "first relaxation of a capacitor with the learned potential PET-MAD, 8 runs (164 to 200 atoms): 18 to 28 s each on 8 vCPUs (Intel Xeon).", "r²SCAN+rVV10 relaxation of a capacitor in VASP, with steps from PET-MAD, 15 runs (164 to 200 atoms): 1,592 to 5,870 s each on 32 vCPUs (AMD EPYC, Intel Xeon).", "search for a defect's site with the learned potential PET-MAD, 3 runs (200 atoms): 174 to 224 s each on 32 vCPUs (AMD EPYC).", "r²SCAN+rVV10 single point of a capacitor in VASP, with Bader charges by critic2, 2 runs (199 to 200 atoms): 1,769 to 2,499 s each on 32 vCPUs (AMD EPYC).", "PBEsol, LDA, RPBE single points of a capacitor in VASP, 2 runs (199 to 200 atoms): 1,904 to 2,536 s each on 32 vCPUs (AMD EPYC).", "PBEsol single point of a capacitor in VASP, 2 runs (199 to 200 atoms): 1,552 to 2,077 s each on 32 vCPUs (AMD EPYC).", "r²SCAN+rVV10 single point of a capacitor with spin in VASP, 2 runs (199 to 200 atoms): 3,495 to 4,049 s each on 32 vCPUs (AMD EPYC, Intel Xeon).", "TASK single point of a capacitor in VASP (200 atoms): 2,115 s on 32 vCPUs (AMD EPYC).", "r²SCAN+rVV10 band edges and Berry phase of a crystal that repeats the film's middle in VASP (12 atoms): 93 s on 32 vCPUs (AMD EPYC)."]}